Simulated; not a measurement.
{"material": "P-6m2 MoP(10-10) on Fm-3m PbSe(100)", "family": "metals on semiconductors and insulators", "design": {"substrate": "PbSe", "film": "MoP", "fit": 1}, "method": "One abrupt interface between two stoichiometric slabs in vacuum, at 0 K, with the film strained to the substrate. Indices are on the axes of each space group's standard setting. Each crystal was relaxed beforehand in r²SCAN+rVV10 in VASP. The learned potential PET-MAD ranked its faces and endings, and with D3 chose the arrangement, and but for magnetic metals and some other magnets set the film's thinning and inner displacements and each slab's far face, which DFT holds as they are. r²SCAN+rVV10 in our DFT code (PAW, 480 eV, dipole correction) relaxed up to 6 Å on each side of the interface, and the same atoms of each slab alone, for up to three pairs of endings. The values are those of the pair with the highest work of separation less the cost of its two cuts, which is the potential's less what the bare slabs gain in DFT. Band edges are those of the unstrained bulk crystals in HSE06, plus any spin–orbit shift, lined up by the atoms' potentials in each slab's middle, and followed to the interface along any field there. The spin–orbit shifts of PbSe are HSE06's own, on that build. They're how far the whole zone's edges move, against the mean potential, when the coupling is turned on.", "check_against_measurements": {"summary": "The barriers were compared with published measurements on 249 pairs, whatever face was measured and with a pair's two barriers related by its measured gap, and were 0.45 eV off for electrons and 0.53 for holes (root mean square), with the largest misses on wide gaps. Their differences between two substrates under one metal beat predicting none, though for electrons only narrowly without the gaps of over 5 eV, but those between two metals on one substrate didn't: they were 0.44 eV off against 0.38, though 70% of those measured at 0.2 eV or more had the right sign. The works were compared with those of 62 pairs, mostly from liquid drops on ceramics or glass and then raised by 28% (the median by which the solid metals' calculated surface energies exceed their liquids' measured surface tensions), and were 0.76 J/m² too high on average, most of all on nitrides, SiC and diamond, and their differences were worse than predicting none (1.04 against 0.54 J/m²). The dipole is unchecked. Where two metals' barriers were calculated to differ by 0.65 eV or more, the measured difference was typically a third of that, so a ranking of metals is the calculation's, and may not hold in real contacts. The 25 electron barriers that were calculated at 0.6 eV or less, with 1.5 eV or more for holes, were 0.5 eV too low on average. About a fifth of the library was added after this comparison: most of its magnets, ordered alloys and semimetals, every crystal of over 24 atoms, and those with Pr, Nd or a noble gas. Eleven electron barriers with those metals, seven of them Cr's, were then 0.77 eV off, or 0.43 without Cr on BN, which was 2.2 eV too low. Three more were stopped unfinished.", "properties": {"electron barrier": {"bar": "missed, with an error in a change of substrate of 0.63 eV, against a bar of 0.40 and 1.31 for predicting no change", "least_change_taken_as_resolved": "0.65 eV"}, "hole barrier": {"bar": "missed, with an error in a change of substrate of 0.80 eV, against a bar of 0.40 and 1.71 for predicting no change", "least_change_taken_as_resolved": "0.8 eV"}}, "failed": {"a barrier's change between two metals on one substrate": "an error of 0.44 eV, against a bar of 0.40 and 0.38 for predicting no change", "work of separation": "an error in a change of 1.04 J/m², against a bar of 0.45 and 0.54 for predicting no change"}}, "known_limit": "Against measurements of liquid metals on crystals with a gap, this method's works of separation did worse than predicting no change. They are those of ideal, clean faces, and can be many times the measured ones, above all on diamond, SiC and nitrides. Our DFT code often warns that a k-mesh, which is shifted off Γ, lacks the crystal's symmetry. For 107 bulk crystals with that warning, the HSE06 gaps were within 0.1 eV of VASP's. Its effect on the slabs is untested.", "warnings": ["Nothing tests how far the two crystals would react in time, or whether this interface could be grown. Other faces, endings or oxygen contents can give very different values."], "caution": "Some of these results are doubtful; see the notes after them.", "substrate": {"formula": "PbSe", "space_group": "Fm-3m", "lattice_lengths_A": [6.145, 6.145, 6.145], "face": "(100)", "cells_in_the_ending": 1, "outer_planes_before_relaxing": "PbSe, PbSe at 3.1 Å", "on_the_relaxed_bare_face": "each element's outermost atom lies at a depth of 0.0 Å for Se and 0.0 Å for Pb", "hse06_gap_eV": 0.15, "r2scan_rvv10_gap_without_spin_orbit_coupling_eV": 0.57, "spin_orbit_coupling_included": true, "bare_ionisation_energy_eV": 4.46, "bare_electron_affinity_eV": 4.3}, "film": {"formula": "MoP", "space_group": "P-6m2", "lattice_lengths_A": [3.229, 3.229, 3.18], "face": "(10-10)", "cells_in_the_ending": 1, "outer_planes_before_relaxing": "P, Mo at 0.9 Å, P at 2.8 Å", "on_the_relaxed_bare_face": "each element's outermost atom lies at a depth of 0.0 Å for P and 1.2 Å for Mo", "note": "The lattice lengths are the unstrained crystal's, and the bare levels the strained film's.", "bare_work_function_eV": 5.41}, "fit": "2 cells of MoP(10-10) on 1 of PbSe(100), with [1-21-3] along [011], in 18.9 Å² and 36 atoms; the film is strained by −3.4% and −4.9% in the plane and +2.9% along its normal", "values": {"electron_barrier_eV": null, "hole_barrier_eV": null, "work_of_separation_J_per_m2": 0.89, "shortest_distance_across_A": 2.45, "interface_dipole_eV": null}, "standard_errors": {"electron_barrier_eV": null, "hole_barrier_eV": null, "interface_dipole_eV": null}, "definitions": {"electron_barrier_eV": "The substrate's conduction edge less the Fermi level.", "hole_barrier_eV": "The Fermi level less the substrate's valence edge.", "work_of_separation_J_per_m2": "The energy to part the interface into two relaxed slabs, with the film still strained.", "shortest_distance_across_A": "The shortest distance between an atom of the substrate and one of the film.", "interface_dipole_eV": "How far joining raises the film's levels against the substrate's, from where a common vacuum level puts them.", "standard_errors": "Rough allowances for tied endings, a field in a slab, charge in r²SCAN's bands or a semimetal's gap on the k-mesh. They aren't statistical, and leave out the method's own error."}, "search": ["the learned potential PET-MAD, with D3's dispersion, relaxed 32 placings, and has a work of separation of 1.17 J/m² for this one", "PbSe ends, before relaxing and in one cell of its face, in PbSe, PbSe at 3.1 Å", "MoP ends, before relaxing and in one cell of its face, in P, Mo at 0.9 Å, P at 2.8 Å"], "other_endings": [], "bonding": "shortest distance across 2.45 Å (P–Se, the film's atom first); contacts within 1.17 times their covalent radii and 0.7 Å of both atoms' shortest: P–Se 5.3 per nm² at 2.45 Å, P–Pb 5.3 per nm² at 2.78 Å", "structure": {"cell_A": [[4.345, 0.0, 0.0], [0.0, 4.345, 0.0], [0.0, 0.0, 50.4]], "symbols": "Pb Se Pb Se Pb Se Pb Se Pb Se Pb Se Pb Se Pb Se Mo P Mo P Mo P Mo P Mo P Mo P Mo P Mo P Mo P Mo P", "substrate_atoms": 16, "positions_from_the_learned_potential_A": [[2.17, 2.17, 6.87], [4.34, 4.34, 6.85], [4.34, 4.34, 9.75], [2.17, 2.17, 9.76], [2.17, 2.17, 12.96], [0.0, 0.0, 12.96], [0.0, 0.0, 16.03], [2.17, 2.17, 16.03], [2.17, 2.17, 19.11], [0.0, 0.0, 19.11], [0.0, 0.0, 22.18], [2.17, 2.17, 22.18], [2.16, 2.17, 25.26], [0.01, 4.34, 25.16], [4.3, 4.31, 28.38], [2.14, 2.14, 28.44], [2.14, 4.31, 43.55], [4.31, 4.31, 42.73], [1.05, 1.06, 40.82], [3.22, 1.06, 39.83], [2.14, 4.32, 37.95], [4.31, 4.31, 36.96], [1.05, 1.06, 35.09], [3.22, 1.06, 34.1], [4.31, 2.14, 32.27], [4.31, 4.32, 31.15], [4.31, 2.14, 43.55], [2.14, 2.14, 42.73], [3.22, 3.23, 40.82], [1.05, 3.23, 39.83], [4.31, 2.14, 37.95], [2.14, 2.14, 36.96], [3.22, 3.23, 35.09], [1.05, 3.23, 34.1], [2.14, 4.32, 32.27], [2.13, 2.14, 31.21]], "relaxed_positions_A": [[2.17, 2.17, 6.87], [4.34, 4.34, 6.85], [4.34, 4.34, 9.75], [2.17, 2.17, 9.76], [2.17, 2.17, 12.96], [0.0, 0.0, 12.96], [0.0, 0.0, 16.03], [2.17, 2.17, 16.03], [2.17, 2.17, 19.11], [0.0, 0.0, 19.11], [0.0, 0.0, 22.18], [2.17, 2.17, 22.18], [2.17, 2.17, 25.11], [0.0, 4.35, 25.09], [4.3, 4.32, 28.45], [2.13, 2.15, 28.83], [2.14, 4.31, 43.74], [4.31, 4.31, 42.92], [1.05, 1.06, 41.01], [3.22, 1.06, 40.02], [2.14, 4.32, 38.14], [4.31, 4.31, 37.15], [1.05, 1.06, 35.27], [3.22, 1.05, 34.25], [4.31, 2.14, 32.4], [4.31, 4.31, 31.23], [4.31, 2.14, 43.74], [2.14, 2.14, 42.92], [3.22, 3.23, 41.01], [1.05, 3.23, 40.02], [4.31, 2.14, 38.14], [2.14, 2.14, 37.15], [3.22, 3.23, 35.27], [1.05, 3.23, 34.25], [2.13, 4.31, 32.4], [2.14, 2.14, 31.28]], "largest_force_eV_per_A": 0.053}, "notes_on_the_results": {"warnings": ["Spin–orbit coupling may close or invert PbSe's gap, so its edges may be out by a few tenths of an eV.", "The Fermi level has reached r²SCAN's own conduction band, whose carriers hold it back, so the barriers are less sure. The edges are read just behind the relaxed atoms.", "The comparison with measurements had no search of the whole zone, and took every spin–orbit shift from r²SCAN, so it doesn't test how the edges of PbSe are found here."], "why_null": "Values of electron_barrier_eV, hole_barrier_eV and interface_dipole_eV that aren't known to be sound are left out."}, "run_times": ["structure search with the learned potential PET-MAD and D3 (36 atoms): 62 s on 16 vCPUs (AMD EPYC).", "r²SCAN+rVV10 potentials and edges of a bulk crystal in our DFT code (2 atoms): 4 s on 16 vCPUs (AMD EPYC).", "HSE06 band edges of a bulk crystal in our DFT code (2 atoms): 6 s on 16 vCPUs (AMD EPYC).", "r²SCAN+rVV10 relaxation of a slab in our DFT code, 3 runs (16 to 36 atoms): 42 to 226 s each on 16 vCPUs (Intel Xeon).", "r²SCAN+rVV10 single point of a slab in our DFT code, 3 runs (16 to 36 atoms): 14 to 97 s each on 16 vCPUs (AMD EPYC, Intel Xeon).", "HSE06 band edges of PbSe, at listed points and over the zone, in our DFT code (2 atoms): 9 s on 16 vCPUs (Intel Xeon).", "HSE06 band edges of PbSe over the zone, without and with spin–orbit coupling, each started from r²SCAN, in our DFT code (2 atoms): 41 s on 16 vCPUs (Intel Xeon)."]}